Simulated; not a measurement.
{"formula": "Ba3Al10GeO20", "space_group": "C2/m", "property": "Bader charges", "method": {"name": "r²SCAN, with Bader's analysis of the density", "program": "our DFT code", "known_error": "In our tests on over 100 crystals, our DFT code's and VASP's mean charges of an element differed by 0.01 e in the median, and by about 0.3 e at most, in perchlorates, where our DFT code's match a calculation with all the electrons."}, "notes": ["Sites are numbered by element in the order of the structure's list, and are given only where an element's atoms differ by 0.05 e or more.", "A Bader charge is not an oxidation state: in a salt it's usually smaller, and in an alloy it also counts how the atoms share the space.", "Our own script averages the atoms' charges, and gives any maximum of the density on a bond between two like atoms of a non-metal or metalloid to those atoms.", "The remaining notes are on the crystal's structure and ground state.", "The gap in r²SCAN is typically 20 to 30% too narrow, by our tests."], "values": {"mean_charges_e": {"Ba": 1.64, "Al": 2.57, "Ge": 2.55, "O": -1.66}, "charges_of_unlike_sites_e": {"O1": -1.68, "O2": -1.53, "O3": -1.58, "O4": -1.73, "O5": -1.68, "O6": -1.69}, "mean_basin_volumes_Å3": {"Ba": 23.5, "Al": 3.5, "Ge": 6.0, "O": 15.3}}, "structure": {"cell": {"a": 15.6, "b": 11.344, "c": 4.956, "beta": 107.66}, "sites": [["Ba", "2a", 0, 0, 0], ["Ba", "4i", 0.2785, 0, 0.2527], ["Al", "4h", 0, 0.366, 0.5], ["Al", "8j", 0.1359, 0.2888, 0.1656], ["Al", "8j", 0.1466, 0.14, 0.6609], ["Ge", "2b", 0, 0.5, 0], ["O", "4i", 0.1056, 0, 0.5364], ["O", "4i", 0.4376, 0, 0.6157], ["O", "8j", 0.0693, 0.3809, 0.8922], ["O", "8j", 0.0855, 0.2569, 0.4387], ["O", "8j", 0.138, 0.1526, 0.0039], ["O", "8j", 0.2392, 0.3572, 0.3091]], "relaxed_in": "r²SCAN", "starting_structure": "a guess, made by putting other elements into another crystal's structure, and relaxing or resizing it with learned potentials"}, "ground_state": {"method": "r²SCAN", "program": "our DFT code", "energy_above_hull_meV_per_atom": 0, "magnetic_order": "none"}, "run_times": {"this_property": ["Our DFT code, r²SCAN single point with Bader charges (34 atoms, 96 k-points): 19 s on 16 vCPUs (AMD EPYC)."]}}